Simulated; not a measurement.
{"property": "energy of slip along a plane", "host": "GaSb", "host_structure": "zinc-blende", "slip": "slip by 1/6[1 1 -2] on (1 1 1), in the glide set", "condition": "−3% of normal strain", "series": ["The slip by 1/6[1 1 -2] on (1 1 1), in the glide set in zinc-blende GaSb, by normal strain"], "definition": "It's the generalised stacking-fault energy: the excess over the perfect crystal, for each unit of area, as the crystal above a plane slips on that below. Its highest value is the unstable fault energy, and isn't a dislocation's Peierls barrier. On the straight path the atoms and the cell relax only along the normal. No atom relaxes along the vector, and the plane keeps its smallest cell, so a lower route may exist. The strain lies along the normal, with the plane's lattice held. Every functional's energy is at r²SCAN's constant normal stress, and counts the work done against that, which is most of the strain's effect, so their agreement on it says little.", "method": "r²SCAN, with plane waves and PAW, in a leaning periodic cell of 12 atoms with no vacuum, and one slip plane in its 21 Å. The learned potential PET-MAD mapped 99 shifts, up to 0.9 Å to either side of the straight path, in the unstrained neutral crystal. It found no route over 4% lower, and r²SCAN's top fell by under 2% when it was shaken and freed sideways. The plane waves faded out smoothly about a cutoff of 360 eV, with Gaussian smearing of 0.05 eV, and energies are taken to zero width. It was relaxed on 6×6×1 k-points, and its energy is on 11×11×1. The DFT code's search for lower electronic states ran on each final structure, and included magnetic ones. HSE06, PBEsol and LDA repeated the highest points and the end as single points on r²SCAN's structures, at 300, 300 and 300 eV. The structures were scaled by 0.997 for PBEsol and 0.986 for LDA, which brings the pure host to that functional's own volume. HSE06 took the coarser mesh, and its energies add r²SCAN's change from that to the finer one. There is no spin–orbit coupling, and no vibration or temperature. Neighbours are listed out to 3.24 Å, or to 1.22 times the nearest one's distance if that is more.", "known_errors": "The energy of slip hasn't been checked against measurements. Cells half as long again moved six curves' tops by 0.3% on average. A search on a wider grid, with about four times the points, found no lower unbroken path for any of 20 curves drawn at random. The effect of strain or of carriers hasn't been checked against measurements.", "doubts": ["Some of these results are doubtful; see the notes after them."], "geometry_r2SCAN": {"vector_in_the_printed_cells_ang": [2.168, 1.252, 0.0], "its_length_ang": 2.504, "gap_between_the_atomic_planes_ang": 0.826}, "straight_path": {"highest_energy_mJ_per_m2": {"r2SCAN": 1234, "HSE06": 1257, "PBEsol": 1183, "LDA": 1238}, "agreement": "The methods agree on the sign. They span 74, or 6% of their mean size.", "its_share_of_the_vector": 0.5, "steepest_slope_r2SCAN_GPa": 16.33, "curve_r2SCAN": {"share_of_the_vector": [0.1, 0.2, 0.3, 0.4, 0.5, 0.6, 0.7, 0.8, 0.9, 1.0], "energy_mJ_per_m2": [199, 593, 944, 1161, 1234, 1173, 971, 635, 256, 65.3], "restoring_stress_GPa": [13.87, 15.64, 11.47, 5.61, 0.24, -5.09, -10.85, -15.13, -13.35, 0.0], "expansion_along_the_normal_ang": [0.04, 0.12, 0.2, 0.27, 0.28, 0.27, 0.22, 0.15, 0.08, 0.05], "gap_on_the_mesh_eV": [0.35, 0.1, 0.0, 0.0, 0.0, 0.0, 0.0, 0.06, 0.26, 0.41], "shortest_distance_across_the_plane_ang": ["Sb–Ga 2.55", "Sb–Ga 2.51", "Sb–Ga 2.49", "Sb–Ga 2.49", "Sb–Ga 2.50", "Sb–Ga 2.50", "Sb–Ga 2.50", "Sb–Ga 2.51", "Sb–Ga 2.55", "Sb–Ga 2.64"]}, "at_the_highest_point_r2SCAN": {"on_the_coarser_mesh_mJ_per_m2": 1221, "nearest_inequivalent_atoms": [{"element": "Sb", "height_ang": -4.02, "neighbours_ang": "1 Ga at 2.612, 3 Ga at 2.632", "bader_charge_e": -0.35}, {"element": "Ga", "height_ang": -3.21, "neighbours_ang": "1 Sb at 2.588, 3 Sb at 2.632", "bader_charge_e": 0.4}, {"element": "Sb", "height_ang": -0.62, "neighbours_ang": "2 Ga at 2.496, 1 Ga at 2.588", "bader_charge_e": -0.45}, {"element": "Ga", "height_ang": 0.62, "neighbours_ang": "2 Sb at 2.496, 1 Sb at 2.571", "bader_charge_e": 0.38}, {"element": "Sb", "height_ang": 3.19, "neighbours_ang": "1 Ga at 2.571, 3 Ga at 2.631", "bader_charge_e": -0.36}, {"element": "Ga", "height_ang": 4.0, "neighbours_ang": "1 Sb at 2.604, 3 Sb at 2.631", "bader_charge_e": 0.38}], "cell_ang": [[4.336, 0.0, 0.0], [2.168, 3.755, 0.0], [1.084, 0.626, 20.892]], "atoms_ang": ["Ga 2.168 1.252 0.363", "Sb 2.168 1.252 2.972", "Ga 4.336 2.504 3.788", "Sb 4.336 2.504 6.399", "Ga 6.504 3.755 7.210", "Sb 6.504 3.755 9.798", "Ga 3.252 1.878 11.034", "Sb 3.252 1.878 13.605", "Ga 5.420 3.129 14.415", "Sb 5.420 3.129 17.019", "Ga 1.084 0.626 17.832", "Sb 1.084 0.626 20.439"]}}, "energy_at_the_straight_path's_end_mJ_per_m2": {"r2SCAN": 65.3, "HSE06": 57.2, "PBEsol": 59.1, "LDA": 61.0}, "perfect_crystal_r2SCAN": {"space_group": "F-43m (216)", "unstrained_cell_to_which_the_indices_refer": {"a_ang": 6.132, "b_ang": 6.132, "c_ang": 6.132, "alpha": 90.0, "beta": 90.0, "gamma": 90.0}, "bulk_modulus_at_fixed_shape_and_sites_GPa": 54, "unstrained_gap_eV": 0.42, "stress_xx_yy_zz_GPa_tension_positive": [-0.8, -0.8, -3.6], "atoms": [{"element": "Ga", "neighbours_ang": "1 Sb at 2.609, 3 Sb at 2.636", "bader_charge_e": 0.38}, {"element": "Sb", "neighbours_ang": "1 Ga at 2.609, 3 Ga at 2.636", "bader_charge_e": -0.38}]}, "notes_on_the_results": {"doubts": ["In HSE06 the DFT code warned of gap_may_close. That is a numerical caution on a cell with little or no gap, and not a finding."]}, "run_times": ["r²SCAN relaxation of the perfect crystal, in the DFT code (2 atoms): 9 s on 8 vCPUs (AMD EPYC).", "a search of paths of slip on the learned potential PET-MAD (8 atoms): 16 s on 16 vCPUs (AMD EPYC).", "r²SCAN single points of the perfect crystal, in the DFT code (12 atoms): 38 s on 8 vCPUs (AMD EPYC 9755).", "r²SCAN relaxations and single points along a slip, in the DFT code, 2 runs (12 atoms): 73 to 416 s each on 16 vCPUs (AMD EPYC 9755).", "HSE06 single points on r²SCAN's structures, in the DFT code (12 atoms): 124 s on 16 vCPUs (Intel Xeon 6975P-C).", "PBEsol search for the perfect crystal's volume, in the DFT code (2 atoms): 5 s on 8 vCPUs (AMD EPYC).", "PBEsol single points on r²SCAN's structures, in the DFT code (12 atoms): 60 s on 16 vCPUs (Intel Xeon Platinum 8488C).", "LDA search for the perfect crystal's volume, in the DFT code (2 atoms): 4 s on 8 vCPUs (AMD EPYC).", "LDA single points on r²SCAN's structures, in the DFT code (12 atoms): 53 s on 16 vCPUs (AMD EPYC 9755)."]}